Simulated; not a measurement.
{"material": "Fm-3m ZrB₁₂(111) on P6₃/mmc MoSe₂(0001)", "family": "metals on semiconductors and insulators", "design": {"substrate": "MoSe2", "film": "ZrB12", "fit": 1}, "method": "One abrupt interface between two stoichiometric slabs in vacuum, at 0 K, with the film strained to the substrate. Indices are on the axes of each space group's standard setting. Each crystal was relaxed beforehand in r²SCAN+rVV10 in VASP. The learned potential PET-MAD ranked its faces and endings, and with D3 chose the arrangement, and but for magnetic metals and some other magnets set the film's thinning and inner displacements and each slab's far face, which DFT holds as they are. r²SCAN+rVV10 in our DFT code (PAW, 480 eV, dipole correction) relaxed up to 6 Å on each side of the interface, and the same atoms of each slab alone, for up to three pairs of endings. The values are those of the pair with the highest work of separation less the cost of its two cuts, which is the potential's less what the bare slabs gain in DFT. Band edges are those of the unstrained bulk crystals in HSE06, plus any spin–orbit shift from r²SCAN in VASP, lined up by the atoms' potentials in each slab's middle, and followed to the interface along any field there.", "check_against_measurements": {"summary": "The barriers were compared with published measurements on 249 pairs, whatever face was measured and with a pair's two barriers related by its measured gap, and were 0.45 eV off for electrons and 0.53 for holes (root mean square), with the largest misses on wide gaps. Their differences between two substrates under one metal beat predicting none, though for electrons only narrowly without the gaps of over 5 eV, but those between two metals on one substrate didn't: they were 0.44 eV off against 0.38, though 70% of those measured at 0.2 eV or more had the right sign. The works were compared with those of 62 pairs, mostly from liquid drops on ceramics or glass and then raised by 28% (the median by which the solid metals' calculated surface energies exceed their liquids' measured surface tensions), and were 0.76 J/m² too high on average, most of all on nitrides, SiC and diamond, and their differences were worse than predicting none (1.04 against 0.54 J/m²). The dipole is unchecked. Where two metals' barriers were calculated to differ by 0.65 eV or more, the measured difference was typically a third of that, so a ranking of metals is the calculation's, and may not hold in real contacts. The 25 electron barriers that were calculated at 0.6 eV or less, with 1.5 eV or more for holes, were 0.5 eV too low on average. About a fifth of the library was added after this comparison: most of its magnets, ordered alloys and semimetals, every crystal of over 24 atoms, and those with Pr, Nd or a noble gas. Eleven electron barriers with those metals, seven of them Cr's, were then 0.77 eV off, or 0.43 without Cr on BN, which was 2.2 eV too low. Three more were stopped unfinished.", "properties": {"electron barrier": {"bar": "missed, with an error in a change of substrate of 0.63 eV, against a bar of 0.40 and 1.31 for predicting no change", "least_change_taken_as_resolved": "0.65 eV"}, "hole barrier": {"bar": "missed, with an error in a change of substrate of 0.80 eV, against a bar of 0.40 and 1.71 for predicting no change", "least_change_taken_as_resolved": "0.8 eV"}}, "failed": {"a barrier's change between two metals on one substrate": "an error of 0.44 eV, against a bar of 0.40 and 0.38 for predicting no change", "work of separation": "an error in a change of 1.04 J/m², against a bar of 0.45 and 0.54 for predicting no change"}}, "known_limit": "Against measurements of liquid metals on crystals with a gap, this method's works of separation did worse than predicting no change. They are those of ideal, clean faces, and can be many times the measured ones, above all on diamond, SiC and nitrides.", "warnings": ["Nothing tests how far the two crystals would react in time, or whether this interface could be grown. Other faces, endings or oxygen contents can give very different values."], "caution": "Some of these results are doubtful; see the notes after them.", "substrate": {"formula": "MoSe2", "space_group": "P6_3/mmc", "lattice_lengths_A": [3.31, 3.31, 13.126], "face": "(0001)", "cells_in_the_ending": 1, "outer_planes_before_relaxing": "Se, Mo at 1.7 Å", "on_the_relaxed_bare_face": "each element's outermost atom lies at a depth of 0.0 Å for Se and 1.7 Å for Mo", "hse06_gap_eV": 1.4, "r2scan_rvv10_gap_without_spin_orbit_coupling_eV": 1.0, "spin_orbit_coupling_included": true, "bare_ionisation_energy_eV": 5.4, "bare_electron_affinity_eV": 4.0}, "film": {"formula": "ZrB12", "space_group": "Fm-3m", "lattice_lengths_A": [7.388, 7.388, 7.388], "face": "(111)", "cells_in_the_ending": 1, "outer_planes_before_relaxing": "B₆, B₃ at 1.4 Å, Zr at 2.1 Å, B₃ at 2.8 Å", "on_the_relaxed_bare_face": "each element's outermost atom lies at a depth of 0.0 Å for B and 2.6 Å for Zr", "note": "The lattice lengths are the unstrained crystal's, and the bare levels the strained film's.", "bare_work_function_eV": 5.88}, "fit": "3 cells of ZrB₁₂(111) on 7 of MoSe₂(0001), with [11-2] along [5-4-10], in 66.4 Å² and 201 atoms; the film is strained by −3.2% and −3.2% in the plane and +0.4% along its normal", "values": {"electron_barrier_eV": 1.22, "hole_barrier_eV": 0.18, "work_of_separation_J_per_m2": 0.4, "shortest_distance_across_A": 3.05, "interface_dipole_eV": 0.67}, "standard_errors": {"electron_barrier_eV": 0.2, "hole_barrier_eV": 0.2, "interface_dipole_eV": 0.2}, "definitions": {"electron_barrier_eV": "The substrate's conduction edge less the Fermi level.", "hole_barrier_eV": "The Fermi level less the substrate's valence edge.", "work_of_separation_J_per_m2": "The energy to part the interface into two relaxed slabs, with the film still strained.", "shortest_distance_across_A": "The shortest distance between an atom of the substrate and one of the film.", "interface_dipole_eV": "How far joining raises the film's levels against the substrate's, from where a common vacuum level puts them.", "standard_errors": "Rough allowances for tied endings, a field in a slab, charge in r²SCAN's bands or a semimetal's gap on the k-mesh. They aren't statistical, and leave out the method's own error."}, "search": ["the learned potential PET-MAD, with D3's dispersion, relaxed 32 placings of 2 pairs of endings, and has a work of separation of 0.45 J/m² for this one", "MoSe₂ ends, before relaxing and in one cell of its face, in Se, Mo at 1.7 Å", "ZrB₁₂ ends, before relaxing and in one cell of its face, in B₆, B₃ at 1.4 Å, Zr at 2.1 Å, B₃ at 2.8 Å"], "other_endings": ["in the same DFT with ZrB₁₂ ending in B₃, Zr at 0.7 Å, B₃ at 1.4 Å, B₆ at 2.8 Å, which ranks 0.08 J/m² behind: electron barrier 0.70 eV, hole barrier 0.71 eV, dipole +0.74 eV and work of separation 0.44 J/m², with a bare work function of 5.43 eV for ZrB₁₂ and B–Se nearest across (its joined cell's furthest atom, of Se, moved 0.64 Å)"], "bonding": "shortest distance across 3.05 Å (B–Se, the film's atom first); contacts within 1.17 times their covalent radii and 0.7 Å of both atoms' shortest: none", "structure": {"cell_A": [[-1.655, 8.6, 0.0], [-6.62, -5.733, 0.0], [0.0, 0.0, 51.2]], "symbols": "Se Mo Se Se Mo Se Se Mo Se Se Mo Se Se Mo Se Se Mo Se Se Mo Se Se Mo Se Se Mo Se Se Mo Se Se Mo Se Se Mo Se Se Mo Se Se Mo Se Se Mo Se Se Mo Se Se Mo Se Se Mo Se Se Mo Se Se Mo Se Se Mo Se Se Mo Se Se Mo Se Se Mo Se Se Mo Se Se Mo Se Se Mo Se Se Mo Se B B B Zr B B B B B B B B B B B B Zr B B B B B B B B B B B B Zr B B B B B B B B B B B B Zr B B B B B B B B B B B B Zr B B B B B B B B B B B B Zr B B B B B B B B B B B B Zr B B B B B B B B B B B B Zr B B B B B B B B B B B B Zr B B B B B B B B B", "substrate_atoms": 84, "positions_from_the_learned_potential_A": [[-3.31, -1.91, 6.82], [-4.96, -0.96, 8.47], [-3.31, -1.91, 10.12], [-4.96, -0.96, 13.41], [-3.31, -1.91, 15.07], [-4.96, -0.96, 16.72], [-3.31, -1.91, 19.97], [-4.96, -0.96, 21.63], [-3.31, -1.91, 23.29], [-4.95, -0.96, 26.53], [-3.3, -1.91, 28.18], [-4.95, -0.96, 29.84], [-4.96, 0.96, 6.82], [-6.62, 1.91, 8.47], [-4.96, 0.95, 10.12], [-6.62, 1.91, 13.41], [-4.96, 0.96, 15.07], [-6.62, 1.91, 16.72], [-4.96, 0.96, 19.97], [-6.62, 1.91, 21.63], [-4.96, 0.96, 23.29], [-6.61, 1.9, 26.53], [-4.95, 0.95, 28.19], [-6.61, 1.91, 29.83], [-1.65, 0.96, 6.82], [-3.31, 1.91, 8.47], [-1.65, 0.95, 10.12], [-3.31, 1.91, 13.41], [-1.66, 0.96, 15.07], [-3.31, 1.91, 16.72], [-1.66, 0.96, 19.97], [-3.31, 1.91, 21.63], [-1.66, 0.96, 23.29], [-3.3, 1.91, 26.53], [-1.64, 0.95, 28.18], [-3.29, 1.91, 29.83], [-3.31, 3.82, 6.82], [-4.96, 4.78, 8.47], [-3.31, 3.82, 10.12], [-4.96, 4.78, 13.41], [-3.31, 3.82, 15.07], [-4.96, 4.78, 16.72], [-3.31, 3.82, 19.97], [-4.96, 4.78, 21.63], [-3.31, 3.82, 23.29], [-4.95, 4.77, 26.53], [-3.29, 3.81, 28.18], [-4.95, 4.77, 29.83], [-6.62, 3.82, 6.82], [-6.62, -3.82, 8.47], [-6.62, 3.82, 10.12], [-6.62, -3.82, 13.41], [-6.62, 3.82, 15.07], [-6.62, -3.82, 16.72], [-6.62, 3.82, 19.97], [-6.62, -3.82, 21.63], [-6.62, 3.82, 23.29], [-6.6, -3.83, 26.53], [-6.6, 3.81, 28.18], [-6.6, -3.84, 29.82], [-6.62, -1.91, 6.82], [-1.65, 4.78, 8.47], [-6.62, -1.91, 10.12], [-1.66, 4.78, 13.41], [-6.62, -1.91, 15.07], [-1.66, 4.78, 16.72], [-6.62, -1.91, 19.97], [-1.66, 4.78, 21.63], [-6.62, -1.91, 23.29], [-1.64, 4.77, 26.53], [-6.61, -1.92, 28.19], [-1.65, 4.77, 29.84], [-1.65, 6.69, 6.82], [-1.65, -0.96, 8.47], [-1.65, 6.69, 10.12], [-1.66, -0.96, 13.41], [-1.66, 6.69, 15.07], [-1.66, -0.96, 16.72], [-1.66, 6.69, 19.97], [-1.66, -0.96, 21.63], [-1.66, 6.69, 23.29], [-1.64, -0.96, 26.53], [-1.64, 6.68, 28.19], [-1.64, -0.96, 29.83], [-6.93, 1.4, 44.38], [-1.88, 6.83, 44.38], [-7.45, -0.11, 44.38], [-6.53, -4.94, 43.57], [-6.17, 2.06, 43.07], [-4.5, 2.38, 43.07], [-5.61, 3.67, 43.07], [-6.52, -0.46, 41.61], [-5.98, 1.09, 41.61], [-1.58, 4.95, 41.61], [-2.65, 6.19, 41.62], [-7.11, 2.38, 41.61], [-2.09, 7.8, 41.61], [-4.67, 3.36, 40.16], [-6.37, 3.03, 40.16], [-5.24, 1.72, 40.16], [-7.63, 0.79, 39.47], [-3.97, 3.96, 38.78], [-7.24, 3.33, 38.78], [-5.06, 0.81, 38.78], [-2.66, 6.23, 37.33], [-2.12, 7.77, 37.33], [-6.0, 1.13, 37.33], [-7.06, 2.36, 37.33], [-4.9, 4.28, 37.33], [-6.5, 3.98, 37.33], [-2.47, 5.2, 35.88], [-5.75, 0.19, 35.89], [-8.05, 2.72, 35.88], [-5.44, 2.67, 35.33], [-1.64, 5.76, 34.52], [-6.65, 0.63, 34.54], [-7.98, 1.72, 34.53], [-7.0, 2.37, 33.21], [-6.38, 3.95, 33.26], [-3.75, 3.11, 32.79], [-4.81, 4.39, 32.81], [-4.3, 1.55, 33.1], [-5.9, 1.11, 33.04], [-1.97, 2.36, 44.38], [-3.54, 2.05, 44.38], [-2.49, 0.85, 44.38], [-3.22, 4.62, 43.57], [-1.2, 3.01, 43.07], [-6.15, -2.39, 43.07], [-7.27, -1.11, 43.07], [-1.56, 0.5, 41.61], [-1.02, 2.04, 41.61], [-3.24, 0.17, 41.61], [-4.31, 1.41, 41.62], [-2.14, 3.34, 41.61], [-3.74, 3.03, 41.61], [-6.32, -1.42, 40.16], [-1.4, 3.99, 40.16], [-6.89, -3.06, 40.16], [-2.67, 1.75, 39.47], [-5.62, -0.82, 38.78], [-2.27, 4.29, 38.78], [-6.72, -3.96, 38.78], [-4.32, 1.45, 37.33], [-3.77, 2.99, 37.33], [-1.03, 2.08, 37.33], [-2.09, 3.32, 37.33], [-6.55, -0.49, 37.33], [-1.54, 4.94, 37.33], [-4.04, 0.47, 35.85], [-0.88, 1.2, 35.85], [-3.08, 3.57, 35.84], [-7.09, -2.04, 35.33], [-3.24, 0.93, 34.39], [-1.68, 1.66, 34.39], [-3.09, 2.65, 34.38], [-2.02, 3.25, 33.09], [-1.58, 4.86, 33.04], [-5.51, -1.87, 33.26], [-6.58, -0.54, 33.21], [-5.93, -3.45, 32.85], [-0.94, 2.0, 32.8], [-3.62, -2.42, 44.38], [-5.19, -2.72, 44.38], [-5.8, 4.67, 44.38], [-4.88, -0.16, 43.57], [-2.86, -1.76, 43.07], [-2.84, 7.16, 43.07], [-2.3, -0.15, 43.07], [-4.87, 4.32, 41.61], [-4.33, 5.86, 41.61], [-6.55, 4.0, 41.61], [-5.96, -3.37, 41.62], [-3.8, -1.44, 41.61], [-5.4, -1.75, 41.61], [-1.36, -0.47, 40.16], [-3.06, -0.79, 40.16], [-3.58, 6.5, 40.16], [-4.32, -3.03, 39.47], [-0.66, 0.13, 38.78], [-3.93, -0.49, 38.78], [-3.41, 5.59, 38.78], [-5.97, -3.32, 37.33], [-5.43, -1.78, 37.33], [-4.34, 5.9, 37.33], [-3.75, -1.46, 37.33], [-1.59, 0.46, 37.33], [-3.19, 0.16, 37.33], [-5.79, -4.24, 35.86], [-4.19, 4.9, 35.86], [-4.63, -1.15, 35.86], [-2.08, -1.11, 35.31], [-5.21, -3.47, 34.46], [-5.15, 5.01, 34.44], [-4.24, -2.04, 34.45], [-3.88, -1.43, 32.84], [-3.29, 0.12, 32.8], [-2.14, 7.85, 33.03], [-1.68, 0.43, 33.08], [-2.68, 6.28, 33.2], [-4.36, 6.03, 33.25]], "relaxed_positions_A": [[-3.31, -1.91, 6.82], [-4.96, -0.96, 8.47], [-3.31, -1.91, 10.12], [-4.96, -0.96, 13.41], [-3.31, -1.91, 15.07], [-4.96, -0.96, 16.72], [-3.31, -1.91, 19.97], [-4.96, -0.96, 21.63], [-3.31, -1.91, 23.29], [-4.95, -0.96, 26.48], [-3.29, -1.92, 28.13], [-4.95, -0.96, 29.78], [-4.96, 0.96, 6.82], [-6.62, 1.91, 8.47], [-4.96, 0.95, 10.12], [-6.62, 1.91, 13.41], [-4.96, 0.96, 15.07], [-6.62, 1.91, 16.72], [-4.96, 0.96, 19.97], [-6.62, 1.91, 21.63], [-4.96, 0.96, 23.29], [-6.6, 1.9, 26.47], [-4.95, 0.95, 28.13], [-6.6, 1.91, 29.79], [-1.65, 0.96, 6.82], [-3.31, 1.91, 8.47], [-1.65, 0.95, 10.12], [-3.31, 1.91, 13.41], [-1.66, 0.96, 15.07], [-3.31, 1.91, 16.72], [-1.66, 0.96, 19.97], [-3.31, 1.91, 21.63], [-1.66, 0.96, 23.29], [-3.29, 1.91, 26.47], [-1.64, 0.94, 28.12], [-3.29, 1.9, 29.78], [-3.31, 3.82, 6.82], [-4.96, 4.78, 8.47], [-3.31, 3.82, 10.12], [-4.96, 4.78, 13.41], [-3.31, 3.82, 15.07], [-4.96, 4.78, 16.72], [-3.31, 3.82, 19.97], [-4.96, 4.78, 21.63], [-3.31, 3.82, 23.29], [-4.95, 4.77, 26.48], [-3.29, 3.82, 28.13], [-4.95, 4.77, 29.78], [-6.62, 3.82, 6.82], [-6.62, -3.82, 8.47], [-6.62, 3.82, 10.12], [-6.62, -3.82, 13.41], [-6.62, 3.82, 15.07], [-6.62, -3.82, 16.72], [-6.62, 3.82, 19.97], [-6.62, -3.82, 21.63], [-6.62, 3.82, 23.29], [-6.6, -3.83, 26.47], [-6.6, 3.81, 28.13], [-6.6, -3.83, 29.77], [-6.62, -1.91, 6.82], [-1.65, 4.78, 8.47], [-6.62, -1.91, 10.12], [-1.66, 4.78, 13.41], [-6.62, -1.91, 15.07], [-1.66, 4.78, 16.72], [-6.62, -1.91, 19.97], [-1.66, 4.78, 21.63], [-6.62, -1.91, 23.29], [-1.64, 4.77, 26.47], [-6.61, -1.92, 28.13], [-1.64, 4.78, 29.79], [-1.65, 6.69, 6.82], [-1.65, -0.96, 8.47], [-1.65, 6.69, 10.12], [-1.66, -0.96, 13.41], [-1.66, 6.69, 15.07], [-1.66, -0.96, 16.72], [-1.66, 6.69, 19.97], [-1.66, -0.96, 21.63], [-1.66, 6.69, 23.29], [-1.64, -0.96, 26.47], [-1.64, 6.68, 28.13], [-1.64, -0.96, 29.79], [-6.93, 1.4, 44.43], [-1.88, 6.83, 44.43], [-7.45, -0.11, 44.43], [-6.53, -4.94, 43.62], [-6.17, 2.05, 43.12], [-4.49, 2.38, 43.12], [-5.61, 3.67, 43.12], [-6.52, -0.46, 41.66], [-5.98, 1.08, 41.66], [-1.58, 4.95, 41.66], [-2.65, 6.18, 41.67], [-7.1, 2.38, 41.66], [-2.09, 7.8, 41.67], [-4.67, 3.35, 40.21], [-6.37, 3.03, 40.21], [-5.23, 1.72, 40.21], [-7.63, 0.79, 39.52], [-3.97, 3.95, 38.83], [-7.24, 3.33, 38.83], [-5.06, 0.81, 38.83], [-2.66, 6.23, 37.38], [-2.12, 7.77, 37.38], [-6.0, 1.12, 37.38], [-7.06, 2.36, 37.38], [-4.9, 4.28, 37.38], [-6.5, 3.98, 37.38], [-2.48, 5.17, 35.93], [-5.73, 0.18, 35.94], [-8.06, 2.74, 35.93], [-5.4, 2.63, 35.37], [-1.64, 5.75, 34.59], [-6.66, 0.62, 34.61], [-8.0, 1.71, 34.59], [-6.99, 2.39, 33.33], [-6.36, 3.96, 33.36], [-3.75, 3.1, 32.76], [-4.79, 4.44, 32.81], [-4.33, 1.56, 33.11], [-5.93, 1.12, 33.12], [-1.96, 2.35, 44.43], [-3.54, 2.05, 44.43], [-2.49, 0.84, 44.43], [-3.22, 4.61, 43.62], [-1.2, 3.01, 43.12], [-6.15, -2.4, 43.12], [-7.26, -1.11, 43.12], [-1.55, 0.49, 41.66], [-1.02, 2.04, 41.66], [-3.24, 0.17, 41.66], [-4.31, 1.41, 41.67], [-2.14, 3.33, 41.66], [-3.74, 3.02, 41.67], [-6.32, -1.43, 40.21], [-1.4, 3.98, 40.21], [-6.89, -3.06, 40.21], [-2.66, 1.74, 39.52], [-5.62, -0.83, 38.83], [-2.27, 4.29, 38.83], [-6.72, -3.97, 38.83], [-4.31, 1.45, 37.38], [-3.77, 2.99, 37.38], [-1.03, 2.08, 37.38], [-2.09, 3.32, 37.38], [-6.55, -0.5, 37.38], [-1.53, 4.93, 37.38], [-4.02, 0.49, 35.88], [-0.9, 1.21, 35.88], [-3.08, 3.53, 35.88], [-7.16, -2.06, 35.36], [-3.24, 0.92, 34.36], [-1.68, 1.66, 34.36], [-3.1, 2.65, 34.36], [-2.02, 3.27, 33.12], [-1.56, 4.87, 33.07], [-5.53, -1.9, 33.37], [-6.58, -0.55, 33.32], [-5.91, -3.48, 32.85], [-0.95, 2.0, 32.77], [-3.62, -2.43, 44.43], [-5.19, -2.73, 44.43], [-5.8, 4.66, 44.43], [-4.87, -0.17, 43.62], [-2.86, -1.77, 43.12], [-2.84, 7.16, 43.12], [-2.3, -0.15, 43.12], [-4.86, 4.32, 41.66], [-4.33, 5.86, 41.66], [-6.55, 3.99, 41.66], [-5.96, -3.37, 41.67], [-3.79, -1.45, 41.66], [-5.4, -1.75, 41.67], [-1.36, -0.47, 40.21], [-3.06, -0.8, 40.21], [-3.58, 6.49, 40.21], [-4.32, -3.04, 39.52], [-0.66, 0.13, 38.83], [-3.93, -0.49, 38.83], [-3.41, 5.59, 38.83], [-5.97, -3.33, 37.38], [-5.43, -1.79, 37.38], [-4.34, 5.9, 37.38], [-3.75, -1.46, 37.38], [-1.59, 0.46, 37.38], [-3.19, 0.16, 37.38], [-5.81, -4.21, 35.9], [-4.21, 4.85, 35.91], [-4.58, -1.15, 35.91], [-2.07, -1.07, 35.36], [-5.23, -3.4, 34.49], [-5.17, 4.96, 34.47], [-4.18, -2.04, 34.47], [-3.94, -1.43, 32.83], [-3.3, 0.14, 32.74], [-2.15, 7.83, 33.08], [-1.68, 0.42, 33.1], [-2.7, 6.3, 33.3], [-4.39, 6.05, 33.35]], "largest_force_eV_per_A": 0.079}, "notes_on_the_results": {"warnings": ["The Fermi level has reached r²SCAN's own valence band, whose carriers hold it back, so the barriers are less sure. The edges are read just behind the relaxed atoms."]}, "run_times": ["structure search with the learned potential PET-MAD and D3 (201 atoms): 498 s on 16 vCPUs (AMD EPYC).", "r²SCAN+rVV10 potentials and edges of a bulk crystal in our DFT code (6 atoms): 5 s on 16 vCPUs (AMD EPYC).", "HSE06 band edges of a bulk crystal in our DFT code (6 atoms): 9 s on 16 vCPUs (AMD EPYC).", "r²SCAN+rVV10 relaxation of a slab in our DFT code, 5 runs (84 to 201 atoms): 58 to 621 s each on 16 vCPUs (AMD EPYC, Intel Xeon).", "r²SCAN+rVV10 single point of a slab in our DFT code, 5 runs (84 to 201 atoms): 56 to 1,292 s each on 16 vCPUs (Intel Xeon)."]}